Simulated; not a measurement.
{"reaction": "RhH(CO)4 + SiH4 → Rh(SiH3)(CO)4 + H2", "what": "Silylation in the gas: the SiH3 of SiH4 takes the place of H on Rh, and that leaves with its H.", "about": "One reaction of two uncharged molecules in the gas. The first is a precursor for atomic layer or chemical vapour deposition, a fragment of one or the product of its earlier exchanges, and the other a co-reactant, etchant, by-product or radical that it may meet. Such reactions run where doses overlap, and are only analogues of those on a surface. The reaction was listed by rule, so the same pair may react faster in another way, and its molecules may never have been made. Each is taken as a monomer, though some, such as BH3 and many of Al's, dimerise. Formulas show which atoms are joined, and no multiple bonds.", "method": {"program": "PySCF 2.15.1, in Gaussian basis sets with density fitting. Elements beyond Kr have scalar-relativistic core potentials, and lighter ones no relativity.", "search": "The learned potential OrbMol-v2 searched each molecule's shapes, conformers and spins. It sought the path from random guesses with the bonds half made, and by drawing the free molecules together, and followed each saddle down on both sides. Isomers of one complex are taken to interconvert freely.", "structures": "The lowest few forms of each molecule and the lowest path's saddles were relaxed in ωB97X-D3(BJ), in def2-TZVP with def2-SVP on C and H. So were that path's intermediates, and the reactants' complex and the deepest one where the potential binds them by over 34 kJ/mol, in one whole spin. That functional also gave the harmonic vibrations (by finite differences), the dipoles, the Mayer bond orders and the Hirshfeld charges, whose free atoms are spherical, spin-restricted Hartree–Fock ones.", "energies": "Single points on those structures in def2-TZVPD, with no counterpoise correction. ωB97M-V is the main method, and each molecule has the spin that is lowest in it. Open shells are unrestricted, and so is a singlet saddle, pair's complex or molecule with a partly filled d shell, where ωB97X-D3(BJ) finds that lower. Those states were tested for stability only in that functional, from which the others start. The d⁰ molecules of Cr, Ru and Os were tested too, unless a doubt says otherwise, but are taken as open shells only where all four functionals prefer that by 8 kJ/mol or more, since exact exchange favours it. Other singlet molecules are restricted and untested. r²SCAN has no exact exchange, and usually puts barriers too low. Spin–orbit coupling is left out, but for the levels of free O, OH and halogen atoms, which are from separate first-order PBE0 runs in our DFT code.", "CCSD(T)": "On restricted Hartree–Fock orbitals with a frozen core, in def2-TZVPP, plus MP2's change on going to def2-QZVPP. It isn't extrapolated to a complete basis. Transition metals' outer s and p shells, and the d shells of Ga to Br and In to I, are correlated in these valence bases with no counterpoise correction, which overbinds their saddles and complexes (by up to 26 kJ/mol, or 39%, in a few tests in MP2).", "thermal_terms": "Ideal gases at 1 bar, of rigid rotors with unscaled harmonic vibrations, each in one conformer. The entropy of modes under about 100 cm⁻¹ is damped by Grimme's formula. All the methods share these terms.", "rates": "Transition-state theory from the free reactants over each saddle, with Eckart's tunnelling. That is in series with their meeting, as hard spheres 5 Å across, and with the products' parting, by detailed balance with such a meeting (or for a single product, with its falling apart at kT/h). They're forward rates, in the limit of high pressure, with any complex in a steady state. An error of 10 kJ/mol changes one eightfold at 300 °C. The shared entropies' error can be tenfold too, and isn't in the spread."}, "known_errors": ["Against measurements on small molecules, ωB97M-V missed three of our five marks. Its reaction enthalpies are off by 7 kJ/mol on average (8%) in 27 cases with no transition metal, which passed, and by 20 (24%) in 14 with one, which missed. Its 16 rates of abstraction are off threefold on average, which passed. Its 12 other rates are off twentyfold, and their changes between like cases by 106%, which missed. The worst are its only two of transition metals: Ti(NMe2)4 with NH3 is ten million times too slow, for no known reason, and Fe(CO)4 with H2, which changes spin, 20,000 times too fast. Its 20 activation energies are off by 7 kJ/mol (42%), which missed. In that order CCSD(T), which lacks that Ti case, is off by 6%, 16%, elevenfold, eightfold and 21%. Four more cases have no calculated rate. Nearly all the rates are of silanes and germanes, and none is of Mo, W, Ru, Rh or Ir, nor of an exchange between centres, a silylation, an addition to an oxo or a transfer of O.", "In 47 random cases with a rate, most of them small, a separate search from other random starts gave one over ten times higher in 1 (2%), by 300,000 times, and over ten times lower in 2.", "DFT refines only the potential's lowest saddle for a stage, unless that fails. "], "molecules": {"RhH(CO)4": {"spin": "singlet", "reacting_bonds": ["Rh–H 1.58 Å, order 0.78"], "charges_e": ["Rh +0.16"], "dipole_D": 0.74, "symmetry_number": 3}, "SiH4": {"spin": "singlet", "reacting_bonds": ["H–Si 1.48 Å, order 0.96"], "dipole_D": 0.0, "symmetry_number": 12}, "Rh(SiH3)(CO)4": {"spin": "singlet", "reacting_bonds": ["Rh–Si 2.40 Å, order 0.79"], "charges_e": ["Rh +0.15"], "dipole_D": 1.21, "symmetry_number": 3}, "H2": {"spin": "singlet", "reacting_bonds": ["H–H 0.76 Å, order 1.00"], "dipole_D": 0.0, "symmetry_number": 2}}, "reaction_enthalpy_at_298_K_kJ_mol": {"ωB97M-V": -26.8, "PW6B95-D3(BJ)": -31.7, "PBE0-D3(BJ)": -34.1, "r²SCAN-D4": -35.0, "CCSD(T)": -31.3, "range": "8.2 kJ/mol, 26% of their mean size", "signs": "agree"}, "of_which_zero_point_kJ_mol": -9.0, "reaction_entropy_at_298_K_J_mol_K": -24.2, "ωB97M-V_reaction_free_energy_at_1_bar_kJ_mol": {"100 °C": -17.4, "200 °C": -14.8, "300 °C": -12.5, "400 °C": -10.4}, "paths": [{"whole_spin": "singlet", "tries": 128, "path": "The lowest found. A lower one may exist.", "stages": [{"saddle_between": "the reactants' complex and the products' complex, by descents in DFT", "imaginary_mode_cm-1": "1274i", "enthalpy_over_the_free_reactants_at_298_K_kJ_mol": {"ωB97M-V": 224.7, "PW6B95-D3(BJ)": 207.1, "PBE0-D3(BJ)": 196.9, "r²SCAN-D4": 194.1, "CCSD(T)": 219.2, "range": "30.6 kJ/mol, 15% of their mean size", "signs": "agree"}, "of_which_zero_point_kJ_mol": -4.3, "entropy_at_298_K_J_mol_K": -139.0, "parting": ["Rh–H 1.67 Å, order 0.54", "H–Si 1.65 Å, order 0.60"], "forming": ["Rh–Si 2.58 Å, order 0.53", "H–H 1.22 Å, order 0.23"], "charge_on_the_first_reactants_atoms_e": 0.23, "structure_Å": "Rh 0.00 0.00 0.00; C -1.45 -1.01 -0.86; O -2.19 -1.56 -1.53; C 0.23 1.46 -1.32; O 0.27 2.35 -2.03; C 1.47 -1.36 -0.42; O 2.24 -2.17 -0.58; C 0.91 0.79 1.56; O 1.57 1.32 2.32; H -1.31 0.69 0.77; Si -1.30 -0.98 2.01; H -2.59 -1.68 1.72; H -2.08 0.45 1.70; H -0.37 -2.16 1.98; H -0.98 -0.44 3.36"}]}], "rates": {"°C": [100, 200, 300, 400], "log10_rate_constant_cm3_per_molecule_and_s": {"ωB97M-V": [-44.6, -38.0, -33.6, -30.5], "PW6B95-D3(BJ)": [-42.1, -36.1, -32.0, -29.2], "PBE0-D3(BJ)": [-40.7, -34.9, -31.1, -28.4], "r²SCAN-D4": [-40.3, -34.6, -30.9, -28.1], "CCSD(T)": [-43.8, -37.4, -33.1, -30.1], "range": [4.3, 3.4, 2.7, 2.4]}, "ωB97M-V_log10_chance_per_collision": [-35.2, -28.7, -24.4, -21.3], "ωB97M-V_limited_at_300_°C_by": "a saddle", "ωB97M-V_tunnelling_factor_at_the_highest_saddle": [3.6, 2.1, 1.6, 1.4]}, "run_times": ["search over shapes, conformers and spins, with the learned potential OrbMol-v2, 4 runs (2 to 13 atoms): 12 to 70 s each on 4 vCPUs (AMD EPYC, Intel Xeon).", "ωB97X-D3(BJ) relaxations and vibrations, and single points in four functionals, in PySCF, 2 runs (10 to 13 atoms): 770 to 1,368 s each on 8 vCPUs (AMD EPYC).", "ωB97X-D3(BJ) relaxations and vibrations, and single points in four functionals, in PySCF, 2 runs (2 to 5 atoms): 8 to 24 s each on 4 vCPUs (AMD EPYC).", "search for a reaction's path, with the learned potential OrbMol-v2, 2 runs (15 atoms): 493 to 496 s each on 16 vCPUs (AMD EPYC).", "ωB97X-D3(BJ) saddle search and vibrations, and single points in four functionals, in PySCF (15 atoms): 4,799 s on 8 vCPUs (Intel Xeon).", "CCSD(T) in a triple-zeta basis, and MP2 in that and a quadruple-zeta one, in PySCF, 2 runs (13 to 15 atoms): 3,922 to 5,031 s each on 32 vCPUs (AMD EPYC).", "CCSD(T) in a triple-zeta basis, and MP2 in that and a quadruple-zeta one, in PySCF (10 atoms): 1,965 s on 16 vCPUs (AMD EPYC).", "CCSD(T) in a triple-zeta basis, and MP2 in that and a quadruple-zeta one, in PySCF, 2 runs (2 to 5 atoms): 4 to 38 s each on 4 vCPUs (AMD EPYC)."]}